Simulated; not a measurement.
{"title": "Cl dissolved in Ti₂AlN, between its sites and at its vacancies", "series": ["Cl in conducting nitrides, at vacancies", "Cl in conducting nitrides, between the sites", "Light impurities in Ti₂AlN, at Al vacancies", "Light impurities in Ti₂AlN, at N vacancies", "Light impurities in Ti₂AlN, at Ti vacancies", "Light impurities in Ti₂AlN, between the sites"], "method": "Plane-wave PAW DFT in VASP 6.6.1, in a neutral periodic cell of the ideal crystal, of fixed size, with no spin–orbit coupling. The supercells have no spin, though PBEsol tested the guest's main structures for a moment. The learned potentials PET-OMat-S 1.0 and PET-MAD-S 1.6 proposed structures and shaped the optimiser's steps, and give none of the values. r²SCAN relaxed them with quicker settings: a coarse 2×2×2 k-mesh, a smearing of 0.2 eV, a cutoff of 400 eV, and softer PAW datasets, some with fewer semicore shells. Those also gave the guest's force constants, by central differences with the host held still. Its final energies are single points at 500 eV, with the recommended or harder datasets, on a 5×5×4 mesh in the coarse mesh's density (Harris's energy), extrapolated from a smearing of 0.1 eV to none. For those each structure was given any symmetry that it had within 0.1 Å, and stretched to those datasets' lattice, which was relaxed at 800 eV. r²SCAN+rVV10, PBEsol and RPBE gave single points at those structures on the coarse mesh, stretched to each one's own lattice (for r²SCAN+rVV10 only to first order, by the pressure), and take r²SCAN's correction for the mesh and its force constants. Each relaxed its own gases and elements.", "search": "Each potential relaxed the guest from starts all over the crystal and within 2.8 Å of each vacancy, and shook the lowest forms. Forms with a neighbour of another element in the vacancy, and the guest at that neighbour's site, were also sought. r²SCAN screened the unlike low ones by single points, and relaxed the likeliest. A lower form can be missed, and the guest meets no other defect or guest. Twenty random cases were searched again, harder and from another seed but with the same potentials. They gave no lower interstitial, and one trap that was 0.04 eV lower. ", "definitions": "A solution energy is that of putting one guest atom in the crystal, in the lowest form found, and is positive where that costs energy. It's static unless it has the zero-point energies, of the guest and the gas alone. At a vacancy the guest may take the empty site or lie beside it, and the removed atom joins its own pure element (face-centred cubic Al; N₂ gas; hexagonal close-packed Ti), so those energies are lower in a crystal that is poor in that element, and the sites are not for one equilibrium. A binding energy is that gained when an interstitial guest meets a vacancy that is already there. A solubility is the guests per host atom in equilibrium with 1 bar of each named gas, for an ideal gas and guests that don't meet. Above about −2 it only says how far the guest's activity must fall for the solution to be dilute, and any compound that the guest forms with the host would cap it. Values at a temperature count the guest's own harmonic vibrations and its equivalent places, but not the host's vibrations, expansion, melting or changes of phase, which can be worth a decade or two. A relaxation volume is the defect's swelling of the crystal at a fixed shape: the rise in the cell's pressure times its volume, over the bulk modulus for an even scaling of the perfect crystal. A free crystal's can differ much where the crystal is anisotropic or its atoms shift under pressure, and a small one even in sign. The strain energy is roughly what the even swelling would release, and hasn't been taken off.", "known_errors": "We found no sound measurement for this sort of guest and host, so these values are unchecked. In tests, a still finer mesh moved solution and binding energies by up to 0.07 eV (6%) in eight cases, harder datasets at 600 eV by up to 0.04 eV (1%) in six, and a self-consistent density moved five solution energies by up to 0.03 eV (1%). Seventeen metals' vacancies were within 3% of a second program's. The fine mesh's own correction can be 0.6 eV (20 to 60%), so the other methods, which borrow it, aren't wholly independent. The cell's size wasn't tested. Relaxation volumes come from the coarse mesh, and were up to 12% off for five interstitials, and probably about 20% for copper's vacancy, though one doubtful test gave 50%.", "host": {"name": "Ti₂AlN", "structure": "layered MAX phase", "space_group": "P6_3/mmc (194)", "r²SCAN lattice constants, Å": [2.98, 2.98, 13.623], "r²SCAN bulk modulus, under a uniform stretch with no relaxation, GPa": 186, "supercell": "128 sites, about 12 Å or more from their images", "formation energy, eV per atom": {"r²SCAN": -1.29, "r²SCAN+rVV10": -1.32, "PBEsol": -1.29, "RPBE": -1.06}, "r²SCAN mean Bader charges, e": {"Ti": 1.35, "Al": -0.84, "N": -1.85}}, "forms": {"as an interstitial": {"solution energy, eV": {"from Cl₂ gas": {"static": {"r²SCAN": 1.94, "r²SCAN+rVV10": 1.77, "PBEsol": 1.8, "RPBE": 2.34}, "with zero-point energies": {"r²SCAN": 1.98, "r²SCAN+rVV10": 1.81, "PBEsol": 1.84, "RPBE": 2.38}}, "from HCl, leaving H₂": {"static": {"r²SCAN": 2.91, "r²SCAN+rVV10": 2.74, "PBEsol": 2.74, "RPBE": 3.25}, "with zero-point energies": {"r²SCAN": 2.92, "r²SCAN+rVV10": 2.75, "PBEsol": 2.75, "RPBE": 3.26}}}, "agreement": "r²SCAN, r²SCAN+rVV10, PBEsol and RPBE put the static solution energy from Cl₂ gas from 1.77 to 2.34 eV, a spread of 29% of r²SCAN's value.", "log₁₀ of the solubility in this form": {"under Cl₂": {"100 °C": {"r²SCAN": -32.0, "r²SCAN+rVV10": -29.8, "PBEsol": -30.2, "RPBE": -37.4}, "400 °C": {"r²SCAN": -20.1, "r²SCAN+rVV10": -18.9, "PBEsol": -19.1, "RPBE": -23.1}, "800 °C": {"r²SCAN": -14.6, "r²SCAN+rVV10": -13.8, "PBEsol": -13.9, "RPBE": -16.4}}, "under HCl and H₂": {"100 °C": {"r²SCAN": -45.3, "r²SCAN+rVV10": -43.0, "PBEsol": -42.9, "RPBE": -49.8}, "400 °C": {"r²SCAN": -27.7, "r²SCAN+rVV10": -26.4, "PBEsol": -26.4, "RPBE": -30.2}, "800 °C": {"r²SCAN": -19.4, "r²SCAN+rVV10": -18.6, "PBEsol": -18.6, "RPBE": -21.0}}}, "r²SCAN's lowest form": {"form": "The guest lies 1.72 Å from the nearest site, which is one of Al.", "guest's nearest atoms' distances, Å": {"Ti": [2.27, 2.27], "Al": [2.31, 2.31, 2.31]}, "guest's Bader charge, e": -1.35, "guest's Bader volume, Å³": 18.7, "quanta of the guest's vibrations, meV": [32, 32, 50], "relaxation volume, Å³": 13.4, "strain energy of the fixed cell, eV": 0.06, "atoms around the guest (x y z from it, Å)": "Ti 0.00 0.00 2.27; Ti 0.00 0.00 -2.27; Al 0.00 2.31 0.00; Al -2.00 -1.15 0.00; Al 2.00 -1.15 0.00; Al -2.99 1.72 0.00; Al 0.00 -3.45 0.00; Al 2.99 1.72 0.00"}}, "at the Al vacancy": {"lone vacancy's formation energy, eV": {"r²SCAN": 3.31, "r²SCAN+rVV10": 3.41, "PBEsol": 3.18, "RPBE": 2.96}, "solution energy, with the making of the vacancy, eV": {"from Cl₂ gas": {"static": {"r²SCAN": 1.53, "r²SCAN+rVV10": 1.39, "PBEsol": 1.24, "RPBE": 1.74}, "with zero-point energies": {"r²SCAN": 1.56, "r²SCAN+rVV10": 1.42, "PBEsol": 1.27, "RPBE": 1.77}}, "from HCl, leaving H₂": {"static": {"r²SCAN": 2.51, "r²SCAN+rVV10": 2.36, "PBEsol": 2.18, "RPBE": 2.65}, "with zero-point energies": {"r²SCAN": 2.5, "r²SCAN+rVV10": 2.35, "PBEsol": 2.17, "RPBE": 2.65}}}, "binding energy, eV": {"static": {"r²SCAN": 3.72, "r²SCAN+rVV10": 3.79, "PBEsol": 3.74, "RPBE": 3.56}, "with zero-point energies": {"r²SCAN": 3.73, "r²SCAN+rVV10": 3.81, "PBEsol": 3.76, "RPBE": 3.57}}, "agreement": "r²SCAN, r²SCAN+rVV10, PBEsol and RPBE put the static binding energy from 3.56 to 3.79 eV, a spread of 6% of r²SCAN's value.", "log₁₀ of the vacancies per host atom that would trap half of the guests": {"100 °C": {"r²SCAN": -51.5, "r²SCAN+rVV10": -52.5, "PBEsol": -51.8, "RPBE": -49.3}, "400 °C": {"r²SCAN": -29.1, "r²SCAN+rVV10": -29.6, "PBEsol": -29.2, "RPBE": -27.8}, "800 °C": {"r²SCAN": -18.7, "r²SCAN+rVV10": -19.0, "PBEsol": -18.8, "RPBE": -17.9}}, "in r²SCAN": {"form": "The guest is on a site of Al, 0.55 Å from its centre.", "guest's nearest atoms' distances, Å": {"Ti": [2.41, 2.41, 2.41]}, "guest's Bader charge, e": -0.97, "guest's Bader volume, Å³": 20.0, "quanta of the guest's vibrations, meV": [28, 28, 31], "relaxation volume, Å³": 4.0, "strain energy of the fixed cell, eV": 0.01, "atoms around the guest (x y z from it, Å)": "Ti -1.50 -0.87 1.68; Ti 0.00 1.73 1.68; Ti 1.50 -0.87 1.68; Al -1.54 -2.71 -0.56; Al 1.58 2.69 -0.56; Al -3.12 0.02 -0.56; Al -1.58 2.69 -0.56; Al 3.12 0.02 -0.56; Al 1.54 -2.71 -0.56; Ti -1.50 -0.87 -2.80; Ti 0.00 1.74 -2.80; Ti 1.50 -0.87 -2.80; N 1.49 0.86 2.84; N 0.00 -1.72 2.84; N -1.49 0.86 2.84"}}, "at the N vacancy": {"lone vacancy's formation energy, eV": {"r²SCAN": 5.0, "r²SCAN+rVV10": 5.17, "PBEsol": 5.06, "RPBE": 4.12}, "solution energy, with the making of the vacancy, eV": {"from Cl₂ gas": {"static": {"r²SCAN": 4.47, "r²SCAN+rVV10": 4.43, "PBEsol": 4.33, "RPBE": 4.31}, "with zero-point energies": {"r²SCAN": 4.53, "r²SCAN+rVV10": 4.49, "PBEsol": 4.38, "RPBE": 4.37}}, "from HCl, leaving H₂": {"static": {"r²SCAN": 5.45, "r²SCAN+rVV10": 5.4, "PBEsol": 5.26, "RPBE": 5.22}, "with zero-point energies": {"r²SCAN": 5.47, "r²SCAN+rVV10": 5.42, "PBEsol": 5.29, "RPBE": 5.25}}}, "binding energy, eV": {"static": {"r²SCAN": 2.46, "r²SCAN+rVV10": 2.51, "PBEsol": 2.54, "RPBE": 2.14}, "with zero-point energies": {"r²SCAN": 2.44, "r²SCAN+rVV10": 2.49, "PBEsol": 2.52, "RPBE": 2.12}}, "agreement": "r²SCAN, r²SCAN+rVV10, PBEsol and RPBE put the static binding energy from 2.14 to 2.54 eV, a spread of 16% of r²SCAN's value.", "log₁₀ of the vacancies per host atom that would trap half of the guests": {"100 °C": {"r²SCAN": -33.4, "r²SCAN+rVV10": -34.1, "PBEsol": -34.4, "RPBE": -29.1}, "400 °C": {"r²SCAN": -18.6, "r²SCAN+rVV10": -19.0, "PBEsol": -19.2, "RPBE": -16.2}, "800 °C": {"r²SCAN": -11.8, "r²SCAN+rVV10": -12.0, "PBEsol": -12.1, "RPBE": -10.3}}, "in r²SCAN": {"form": "The guest is on a site of N, 0.0 Å from its centre.", "guest's nearest atoms' distances, Å": {"Ti": [2.27, 2.27, 2.27, 2.27, 2.27, 2.27]}, "guest's Bader charge, e": -1.21, "guest's Bader volume, Å³": 15.5, "quanta of the guest's vibrations, meV": [46, 51, 51], "relaxation volume, Å³": 10.1, "strain energy of the fixed cell, eV": 0.04, "atoms around the guest (x y z from it, Å)": "Ti -1.63 0.94 -1.27; Ti 0.00 -1.88 -1.27; Ti 1.63 0.94 -1.27; Ti -1.63 -0.94 1.27; Ti 0.00 1.88 1.27; Ti 1.63 -0.94 1.27; N -1.50 -2.60 0.00; N 1.50 2.60 0.00; N -3.00 0.00 0.00; N -1.50 2.60 0.00; N 3.00 0.00 0.00; N 1.50 -2.60 0.00"}}, "at the Ti vacancy": {"lone vacancy's formation energy, eV": {"r²SCAN": 3.65, "r²SCAN+rVV10": 3.79, "PBEsol": 3.81, "RPBE": 3.25}, "solution energy, with the making of the vacancy, eV": {"from Cl₂ gas": {"static": {"r²SCAN": 3.04, "r²SCAN+rVV10": 2.91, "PBEsol": 2.77, "RPBE": 3.19}, "with zero-point energies": {"r²SCAN": 3.07, "r²SCAN+rVV10": 2.94, "PBEsol": 2.8, "RPBE": 3.22}}, "from HCl, leaving H₂": {"static": {"r²SCAN": 4.01, "r²SCAN+rVV10": 3.88, "PBEsol": 3.7, "RPBE": 4.1}, "with zero-point energies": {"r²SCAN": 4.01, "r²SCAN+rVV10": 3.88, "PBEsol": 3.7, "RPBE": 4.1}}}, "binding energy, eV": {"static": {"r²SCAN": 2.55, "r²SCAN+rVV10": 2.65, "PBEsol": 2.84, "RPBE": 2.4}, "with zero-point energies": {"r²SCAN": 2.56, "r²SCAN+rVV10": 2.66, "PBEsol": 2.85, "RPBE": 2.41}}, "agreement": "r²SCAN, r²SCAN+rVV10, PBEsol and RPBE put the static binding energy from 2.40 to 2.84 eV, a spread of 17% of r²SCAN's value.", "log₁₀ of the vacancies per host atom that would trap half of the guests": {"100 °C": {"r²SCAN": -35.8, "r²SCAN+rVV10": -37.1, "PBEsol": -39.7, "RPBE": -33.7}, "400 °C": {"r²SCAN": -20.4, "r²SCAN+rVV10": -21.1, "PBEsol": -22.6, "RPBE": -19.2}, "800 °C": {"r²SCAN": -13.3, "r²SCAN+rVV10": -13.7, "PBEsol": -14.6, "RPBE": -12.5}}, "in r²SCAN": {"form": "The guest is on a site of Al, 0.59 Å from its centre. An atom of Al (3.3 Å from the guest) stands on a site of Ti.", "guest's nearest atoms' distances, Å": {"Ti": [2.38, 2.4, 2.4]}, "guest's Bader charge, e": -0.96, "guest's Bader volume, Å³": 19.8, "quanta of the guest's vibrations, meV": [29, 31, 36], "relaxation volume, Å³": 3.1, "strain energy of the fixed cell, eV": 0.0, "atoms around the guest (x y z from it, Å)": "Ti -1.48 -0.86 -1.66; Ti 0.02 1.75 -1.65; Ti 1.52 -0.86 -1.65; Al -1.52 -2.71 0.59; Al -3.11 0.04 0.59; Al 1.58 2.68 0.59; Al 3.11 0.02 0.59; Al -1.56 2.70 0.60; Al 1.56 -2.70 0.60; N 0.02 -1.72 -2.81; N -1.48 0.87 -2.81; N 1.51 0.87 -2.81; Al -1.51 -0.87 2.84; Ti 0.01 1.74 2.85; Ti 1.51 -0.86 2.85"}}}, "run_times": ["a perfect crystal, relaxed in r²SCAN in VASP, 4 runs (1 to 8 atoms): 50 to 645 s each on 32 vCPUs (AMD EPYC).", "a perfect crystal, relaxed in PBEsol in VASP, 3 runs (1 to 8 atoms): 27 to 368 s each on 32 vCPUs (AMD EPYC, Intel Xeon).", "a perfect crystal, relaxed in RPBE in VASP, 3 runs (1 to 8 atoms): 27 to 439 s each on 32 vCPUs (AMD EPYC).", "a perfect crystal, relaxed in r²SCAN+rVV10 in VASP, 3 runs (1 to 8 atoms): 52 to 522 s each on 32 vCPUs (AMD EPYC).", "a reference gas, relaxed in r²SCAN in VASP, with its vibrations, 4 runs (2 atoms): 197 to 351 s each on 16 vCPUs (AMD EPYC).", "a reference gas, relaxed in PBEsol in VASP, with its vibrations, 4 runs (2 atoms): 118 to 195 s each on 16 vCPUs (AMD EPYC).", "a reference gas, relaxed in RPBE in VASP, with its vibrations, 4 runs (2 atoms): 90 to 185 s each on 16 vCPUs (AMD EPYC).", "a reference gas, relaxed in r²SCAN+rVV10 in VASP, with its vibrations, 4 runs (2 atoms): 550 to 1,448 s each on 16 vCPUs (AMD EPYC).", "single points in r²SCAN and r²SCAN+rVV10 in VASP, with Bader charges by critic2, and r²SCAN's levels on the fine mesh, 12 runs (127 to 129 atoms): 1,913 to 9,500 s each on 32 vCPUs (AMD EPYC, Intel Xeon).", "a PBEsol single point in VASP, on the coarse mesh, 12 runs (127 to 129 atoms): 390 to 1,444 s each on 16 vCPUs (AMD EPYC, Intel Xeon).", "a RPBE single point in VASP, on the coarse mesh, 12 runs (127 to 129 atoms): 785 to 1,730 s each on 16 vCPUs (AMD EPYC, Intel Xeon).", "a search for forms and paths with the learned potential PET-OMat-S 1.0, which only proposes structures (129 atoms): 1,104 s on 8 vCPUs (AMD EPYC).", "a search for forms and paths with the learned potential PET-MAD-S 1.6, which only proposes structures (129 atoms): 1,111 s on 8 vCPUs (AMD EPYC).", "the choice of the next runs, with any further paths from the learned potential PET-OMat-S 1.0, 12 runs: 2 to 464 s each on 4 vCPUs (AMD EPYC, Intel Xeon).", "a r²SCAN single point in VASP, to screen a proposed structure, 64 runs (127 to 129 atoms): 413 to 1,608 s each on 16 vCPUs (AMD EPYC, Intel Xeon).", "a r²SCAN relaxation in VASP, with the guest's force constants, 8 runs (128 to 129 atoms): 2,258 to 7,437 s each on 32 vCPUs (AMD EPYC, Intel Xeon).", "a r²SCAN search for a saddle in VASP, with the guest's force constants and a descent to its ends, 7 runs (129 atoms): 3,055 to 20,589 s each on 32 vCPUs (AMD EPYC).", "a r²SCAN search for a saddle in VASP, from an elastic band, with the guest's force constants and a descent to its ends (129 atoms): 7,520 s on 32 vCPUs (AMD EPYC).", "PBEsol single points in VASP, with and without spin, 5 runs (128 to 129 atoms): 1,612 to 2,815 s each on 16 vCPUs (AMD EPYC, Intel Xeon).", "a search for single sites' forms with the learned potential PET-MAD-S 1.6, which only proposes structures, 3 runs (127 atoms): 307 to 633 s each on 4 vCPUs (AMD EPYC).", "a search for single sites' forms with the learned potential PET-OMat-S 1.0, which only proposes structures, 6 runs (127 atoms): 27 to 664 s each on 4 vCPUs (AMD EPYC).", "a r²SCAN relaxation in VASP, 3 runs (127 atoms): 1,277 to 1,571 s each on 32 vCPUs (AMD EPYC, Intel Xeon).", "a search for the guest's forms at a vacancy with the learned potential PET-OMat-S 1.0, which only proposes structures, 6 runs (128 atoms): 167 to 222 s each on 8 vCPUs (AMD EPYC, Intel Xeon).", "a search for the guest's forms at a vacancy with the learned potential PET-MAD-S 1.6, which only proposes structures, 3 runs (128 atoms): 173 to 282 s each on 8 vCPUs (AMD EPYC)."]}